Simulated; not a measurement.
{"formula": "CsAuI4", "space_group": "C2/c", "property": "Bader charges", "method": {"name": "r²SCAN+rVV10, with Bader's analysis of the density", "program": "our DFT code", "known_error": "In our tests on over 100 crystals, our DFT code's and VASP's mean charges of an element differed by 0.01 e in the median, and by about 0.3 e at most, in perchlorates, where our DFT code's match a calculation with all the electrons."}, "notes": ["A Bader charge is not an oxidation state: in a salt it's usually smaller, and in an alloy it also counts how the atoms share the space.", "Our own script averages the atoms' charges, and gives any maximum of the density on a bond between two like atoms of a non-metal or metalloid to those atoms.", "The values leave out spin–orbit coupling.", "The remaining notes are on the crystal's structure and ground state.", "In our tests on compounds of Rh, Ir, Pd, Pt or Au with oxygen or a halogen, the gap in r²SCAN+rVV10 was typically 30 to 50% narrower than HSE06's, which may itself be too wide.", "With spin–orbit coupling a gap in r²SCAN+rVV10 is usually too narrow, so it needn't be nearer the real one than the gap without."], "values": {"mean_charges_e": {"Cs": 0.82, "Au": 0.14, "I": -0.24}, "mean_basin_volumes_Å3": {"Cs": 39.0, "Au": 26.6, "I": 47.3}}, "structure": {"cell": {"a": 13.878, "b": 6.704, "c": 11.193, "beta": 99.53}, "sites": [["Cs", "4e", 0, 0.2443, 0.25], ["Au", "4c", 0.25, 0.25, 0], ["I", "8f", 0.0596, 0.2526, 0.9241], ["I", "8f", 0.2287, 0.0485, 0.6512]], "relaxed_in": "r²SCAN+rVV10", "starting_structure": "a guess, made by putting other elements into another crystal's structure, and relaxing or resizing it with learned potentials"}, "ground_state": {"method": "r²SCAN+rVV10", "program": "our DFT code", "energy_above_hull_meV_per_atom": 18, "magnetic_order": "none"}, "run_times": {"this_property": ["Our DFT code, r²SCAN+rVV10 single point with Bader charges (12 atoms, 100 k-points): 12 s on 16 vCPUs (AMD EPYC)."]}}